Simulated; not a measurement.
{"formula": "YAg2IO6", "space_group": "R-3", "property": "band gap", "method": {"name": "HSE06, without phonons or spin–orbit coupling, but for the values that name the coupling", "program": "dft", "known_error": "In our tests on 80 compounds of Cu or Ag, HSE06 missed the measured gap by 0.35 eV on average, and was usually too narrow."}, "notes": ["The change that spin–orbit coupling makes to the gap is from HSE06 made self-consistent with it.", "Coordinates of k are in the reciprocal axes of the conventional cell."], "structure": {"cell": {"a": 5.653, "c": 14.097}, "sites": [["Ag", "6c", 0, 0, 0.2497], ["Y", "3a", 0, 0, 0], ["I", "3b", 0, 0, 0.5], ["O", "18f", 0.0349, 0.4313, 0.2436]], "relaxed_in": "r²SCAN", "starting_structure": "a guess, made by putting other elements into another crystal's structure, and relaxing or resizing it with learned potentials"}, "values": {"band_gap_eV": 2.95, "gap_type": "indirect, but nearly direct", "valence_top_at": "zone-boundary point k = (0.5, 0, 0.5)", "conduction_bottom_at": "Γ", "least_direct_gap_eV": 2.98, "least_direct_gap_at": "Γ", "band_gap_with_spin_orbit_eV": 2.9, "gap_type_with_spin_orbit": "direct, or nearly so", "least_direct_gap_with_spin_orbit_eV": 2.9}, "ground_state": {"method": "r²SCAN", "program": "dft", "energy_above_hull_meV_per_atom": 8, "band_gap_eV": 1.78, "band_gap_with_spin_orbit_eV": 1.74, "magnetic_order": "none"}, "run_times": {"this_property": ["HSE06 single point (10 atoms, 4×4×4 k-mesh): 17 s on 16 vCPUs (Intel Xeon).", "HSE06 single point with band energies (10 atoms, 3×3×3 k-mesh, bands at 1 k-point): 9 s on 16 vCPUs (Intel Xeon).", "HSE06+SOC single point with band energies (10 atoms, 3×3×3 k-mesh, bands at 1 k-point): 25 s on 16 vCPUs (AMD EPYC).", "Together these used 14 vCPU-minutes."]}}